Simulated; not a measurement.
{"material": "amorphous Ge₃₂Si₇Se₆₁", "family": "chalcogenide glasses", "design": {"Ge": 32, "As": 0, "Sb": 0, "Si": 7, "Ga": 0, "chalcogens": {"Se": 100}}, "nominal_atomic_percent": {"Ge": 32, "Si": 7, "Se": 61.0}, "method": "One small cell of this glass, which a learned potential quenched from the melt. r²SCAN-D3 in the DFT code relaxed the atoms without spin, in a cell whose volume the potential had set, and HSE06 was run on the result. A gap lies between a cell's highest filled and lowest empty levels at Γ. The gap without tail states leaves about four orbitals per hundred atoms out of each band. The formation energy is from the elements' crystals, with no correction. The quench is many orders of magnitude faster than any real melt's, and the glass has no hydrogen or pores, so a deposited film may be denser or lighter. This composition may crystallise or unmix when it is really melted. In tests r²SCAN-D3 lowered the potential's resting cells by 20 to 75 meV/atom, so the potential's structures are approximate.", "check_against_measurements": "None of these values has been checked against measurements.", "atoms_in_the_cell": {"Ge": 25, "Se": 48, "Si": 6}, "shows_crystalline_order": false, "formation_energy_ev_per_atom": -0.221, "r2scan_gap_ev": 0.781, "r2scan_gap_without_tail_states_ev": 1.46, "hse06_gap_ev": 1.201, "hse06_gap_without_tail_states_ev": 1.932, "relaxation": {"converged": true, "steps": 21, "energy_change_ev": -3.706, "largest_force_left_ev_per_angstrom": 0.033}, "structure_from_the_learned_potential": {"cubic_cell_side_angstrom": 13.25, "positions_angstrom": {"Ge": [[6.351, 8.615, 11.091], [3.733, 9.857, 0.097], [2.921, 0.932, 8.034], [5.303, 11.938, 12.298], [9.396, 8.612, 6.419], [2.58, 4.933, 1.279], [8.606, 6.835, 3.851], [3.283, 4.814, 6.331], [9.583, 3.281, 3.455], [5.878, 3.709, 1.998], [5.413, 4.197, 9.217], [4.964, 11.6, 2.835], [3.874, 2.065, 12.981], [5.277, 5.344, 12.058], [12.624, 0.658, 9.442], [7.356, 9.183, 1.496], [1.918, 10.602, 5.176], [1.05, 11.61, 1.301], [0.492, 11.735, 8.581], [0.508, 9.249, 11.387], [7.819, 11.723, 9.437], [10.888, 9.246, 9.608], [0.084, 3.323, 7.614], [11.805, 1.411, 4.967], [10.589, 5.076, 6.391]], "Se": [[12.042, 12.297, 1.48], [8.846, 10.679, 2.578], [8.425, 7.078, 1.509], [9.584, 10.939, 6.116], [0.832, 8.518, 4.87], [7.185, 8.366, 5.271], [9.458, 7.655, 8.58], [4.946, 5.949, 1.28], [0.953, 6.832, 11.251], [13.121, 2.642, 1.079], [10.194, 11.498, 9.585], [5.031, 9.191, 2.297], [3.524, 2.759, 2.203], [7.487, 0.059, 11.286], [9.435, 1.119, 4.355], [9.426, 3.388, 1.076], [12.626, 5.544, 7.731], [1.423, 9.303, 0.911], [1.623, 3.16, 5.772], [7.389, 10.214, 12.578], [10.774, 7.347, 4.867], [4.061, 8.184, 11.613], [7.741, 3.373, 9.442], [11.372, 1.882, 7.568], [11.72, 3.971, 4.309], [0.455, 12.151, 6.206], [13.121, 9.283, 8.668], [3.83, 9.731, 6.27], [6.219, 3.073, 12.827], [7.461, 6.576, 11.302], [2.715, 4.153, 12.164], [2.66, 6.555, 7.835], [11.164, 4.673, 11.43], [5.803, 13.048, 1.166], [11.184, 8.664, 11.995], [5.294, 3.713, 6.781], [7.878, 4.651, 4.494], [6.419, 9.846, 9.022], [1.569, 13.004, 12.665], [11.321, 0.919, 11.504], [2.745, 12.05, 9.252], [7.236, 0.049, 7.736], [2.528, 12.117, 3.266], [4.542, 1.814, 9.867], [3.713, 6.232, 4.457], [1.168, 2.362, 9.56], [6.226, 12.084, 4.804], [12.266, 6.109, 1.192]], "Si": [[2.746, 7.754, 5.866], [6.774, 1.352, 9.524], [11.485, 4.111, 0.38], [7.896, 10.545, 4.629], [12.186, 6.556, 12.197], [12.764, 0.645, 13.234]]}}, "structure_relaxed_by_dft": {"cubic_cell_side_angstrom": 13.25, "positions_angstrom": {"Ge": [[6.528, 8.804, 11.262], [3.846, 10.388, 0.054], [2.996, 0.691, 7.795], [5.133, 12.889, 12.437], [8.476, 7.975, 7.267], [2.518, 4.545, 1.093], [8.261, 6.685, 4.002], [3.014, 4.742, 5.984], [9.429, 3.392, 3.238], [6.089, 4.197, 1.453], [5.225, 4.184, 8.854], [5.117, 11.59, 2.916], [4.328, 2.121, 12.834], [4.857, 5.664, 11.684], [12.225, 0.675, 9.482], [7.5, 9.162, 1.539], [1.804, 10.699, 5.408], [1.222, 11.577, 1.549], [0.508, 11.858, 8.77], [0.906, 9.355, 11.614], [8.072, 11.825, 9.552], [11.201, 9.227, 9.801], [13.249, 3.084, 7.241], [11.9, 1.618, 4.32], [10.293, 4.577, 6.473]], "Se": [[12.275, 12.256, 1.965], [8.858, 10.477, 2.94], [8.302, 6.948, 1.603], [9.168, 10.302, 6.545], [0.559, 8.789, 4.806], [6.522, 8.131, 4.833], [10.002, 7.409, 9.177], [4.619, 6.158, 0.93], [1.366, 6.913, 11.481], [13.121, 2.688, 1.521], [10.348, 11.43, 10.162], [5.068, 9.306, 2.074], [4.026, 2.664, 1.995], [7.58, 0.311, 11.22], [9.49, 1.122, 3.69], [9.42, 3.762, 0.88], [12.389, 5.197, 7.694], [1.676, 9.32, 1.07], [1.475, 3.009, 5.36], [7.831, 10.174, 12.702], [10.135, 7.074, 5.409], [4.166, 8.759, 11.575], [7.678, 3.532, 8.835], [11.371, 1.682, 6.831], [11.462, 4.196, 4.171], [0.488, 12.411, 6.337], [0.069, 9.438, 8.746], [3.578, 9.552, 6.437], [6.249, 3.501, 12.206], [7.214, 6.615, 11.254], [2.517, 3.436, 12.073], [2.398, 6.403, 7.594], [11.718, 4.641, 11.549], [6.151, 13.098, 1.49], [11.646, 8.74, 12.207], [5.065, 3.744, 6.416], [7.567, 4.436, 4.368], [6.56, 10.069, 9.224], [1.702, 13.107, 13.07], [11.453, 0.923, 11.991], [2.814, 11.964, 9.275], [7.831, 0.06, 7.738], [2.715, 12.167, 3.475], [4.667, 1.72, 9.573], [3.164, 6.268, 4.153], [1.146, 2.095, 9.11], [6.088, 11.787, 5.06], [12.38, 6.204, 1.366]], "Si": [[2.397, 7.716, 5.728], [6.933, 1.488, 9.274], [11.638, 4.192, 0.542], [7.688, 10.131, 4.864], [12.592, 6.585, 12.367], [12.852, 0.69, 0.415]]}}, "run_times": ["a learned potential's quench at 0.5 K/ps in LAMMPS, 4 melts to a run, 4 runs (400 atoms): 4,837 to 4,864 s each on 4 vCPUs (AMD EPYC).", "a learned potential's quench of 6 small cells in LAMMPS (82 atoms): 174 s on 4 vCPUs (AMD EPYC).", "r²SCAN-D3 relaxation, 6 runs (79 to 82 atoms): 107 to 469 s each on 16 vCPUs (AMD EPYC, Intel Xeon).", "r²SCAN-D3 single point, 6 runs (79 to 82 atoms): 13 to 22 s each on 16 vCPUs (AMD EPYC, Intel Xeon).", "HSE06 single point, 6 runs (79 to 82 atoms): 36 to 48 s each on 16 vCPUs (AMD EPYC, Intel Xeon)."]}